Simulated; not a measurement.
{"property": "how strain changes a point defect's energies", "host": "zinc-blende GaAs", "formula": "GaAs", "defect": "Si on a site of As paired with an interstitial H", "symbol": "Si_As–H_i", "method": "Plane-wave PAW DFT, in a supercell of 256 sites with one k-point away from Γ, Gaussian smearing of 0.01 eV and no symmetry, at 0 K and without vibrations, dispersion or spin–orbit coupling. Each charge starts from its own lowest site, structure and spin, which a search of many sites, rebonded shapes and random moves had found in r²SCAN and HSE06, without strain and with an older build. HSE06 relaxed the atoms to 0.005 eV/Å without strain, and to 0.01 at each strain of the series. DD-r²SCAN and r²SCAN each moved the atoms again, without strain. Each method has its own lattice and elastic constants, and its cutoff's middle is 510 eV in HSE06, 570 eV in DD-r²SCAN and 570 eV in r²SCAN. DD-r²SCAN is a dielectric-dependent global hybrid on r²SCAN, whose 8.6% of exact exchange is the inverse of r²SCAN's optical permittivity. G₀W₀ gives only the slope of the host's gap, on r²SCAN's orbitals and lattice and among 6×6×6 k-points, and warned that its gap or screening isn't converged. Each relaxed cell was searched for lower electronic states. A strained one starts from the unstrained structure and magnetic order, so another form may come lower under strain. Dipoles come from the stress less the perfect supercell's, averaged over the defect's own symmetry.", "known_error": "Against measurements, and as a share of their mean size, HSE06 missed the volumes of 12 dopants in Si, Ge, GaAs and diamond by 20% on average, the pressure shifts of 16 levels in Si, Ge, GaAs and InP by 19%, and the traceless dipoles of 6 defects in Si and diamond by 26%, with every clear sign right. Most of those levels' shifts are largely the band's own. No other host was checked, and so no oxide or nitride.", "definitions": "Strain and stress are positive in tension. The conventional cell's a lies along x and its b in the plane of x and y, and tensors are listed as xx, yy, zz, yz, xz and xy. The elastic dipole is minus the formation energy's slope in the strain, with the atoms' chemical potentials fixed. The relaxation volume is that energy's slope in the pressure, where 1 Å³ is 6.24 meV/GPa. It's the crystal's change of volume at a fixed number of sites. An atom's listed neighbours are only its nearest, and may leave out bonds that are over about a tenth longer. Under biaxial strain the crystal is a film on the named plane with a free face, and under uniaxial stress a bar along the named direction with free sides, both by linear elasticity. Slopes are for the printed orientation under each equivalent plane or direction. The series takes at each sign the one that lowers the energy most, as if the defect could turn.", "notes": ["At a biaxial strain of -2% in HSE06, the charge 0 may have changed its form, as an atom moved 0.34 Å."], "host_crystal": {"space_group": "F-43m", "a_b_c_Å": {"HSE06": [5.683, 5.683, 5.683], "DD-r²SCAN": [5.658, 5.658, 5.658], "r²SCAN": [5.668, 5.668, 5.668]}, "volume_per_atom_Å3": {"HSE06": 22.95, "DD-r²SCAN": 22.64, "r²SCAN": 22.76}, "bulk_modulus_GPa": {"HSE06": 72, "DD-r²SCAN": 75, "r²SCAN": 72}, "elastic_constants_in_HSE06_GPa": {"C11": 117, "C12": 50, "C44": 60}, "band_gap_eV": {"HSE06": 1.29, "DD-r²SCAN": 1.4, "r²SCAN": 0.96}, "gap_under_pressure_meV_per_GPa": {"HSE06": 118.0, "DD-r²SCAN": 113.3, "r²SCAN": 110.7, "G₀W₀": 123.9}}, "states": [{"charge": 0, "net_spin_μB": 0, "structure_in_HSE06": {"point_group_within_0.04_Å": "3m", "in_words": "One H lies between the sites, with 1 Si at 1.53 Å and 1 Ga at 1.71 Å. One Si has 1 H at 1.53 Å and 3 Ga at 2.38 Å, and lies 0.34 Å from a site of As, which in the perfect crystal has 4 neighbours at a mean 2.46 Å. The host's other largest moves are Ga by 0.44 Å.", "nearest_atoms_Å": ["H -0.44 0.44 -0.44", "Si 0.44 -0.44 0.44", "Ga -1.43 1.43 -1.43", "Ga 1.69 -1.69 -1.16", "Ga -1.16 -1.69 1.69", "Ga 1.69 1.16 1.69"]}, "Bader_charges_and_volumes_in_HSE06": "H -0.67 e and 9.1 Å³; Si +0.24 e and 21.7 Å³; the perfect host's As -0.81 e and 29.4 Å³; the perfect host's Ga +0.81 e and 16.5 Å³", "elastic_dipole_eV": {"HSE06": [4.2, 4.2, 4.2, -1.0, 1.0, -1.0], "DD-r²SCAN": [4.2, 4.2, 4.2, -1.0, 1.0, -1.0], "r²SCAN": [4.1, 4.1, 4.1, -1.0, 1.0, -1.0]}, "relaxation_volume_Å3": {"HSE06": 9.3, "DD-r²SCAN": 9.0, "r²SCAN": 9.0}, "slopes_of_the_formation_energy": {"meV_per_%_of_biaxial_strain": {"(0 0 1), (0 1 0), (1 0 0)": {"HSE06": -48, "DD-r²SCAN": -48, "r²SCAN": -47}}, "meV_per_%_of_strain_under_uniaxial_stress": {"[1 1 0], [1 0 -1], [0 1 1]": {"HSE06": -13, "DD-r²SCAN": -13, "r²SCAN": -13}, "[1 -1 0], [0 1 -1], [1 0 1]": {"HSE06": -34, "DD-r²SCAN": -34, "r²SCAN": -33}}}}], "agreement_of_the_methods": "Each of the defect's volumes and slopes has 3 methods. Of the 4 that aren't close to zero, they agree on every sign, and their range is a median 3% of the largest size.", "series_in_HSE06": {"hydrostatic_pressure": {"volume_change_%": [-1.5, 0.0, 1.5], "pressure_GPa": [1.12, 0.0, -1.04], "band_gap_eV": [1.413, 1.285, 1.158], "charge_0": {"change_in_formation_energy_meV": [64, 0, -62], "mean_distance_from_H_to_its_1_nearest_Si_Å": [1.528, 1.534, 1.538], "mean_distance_from_Si_to_its_1_nearest_H_Å": [1.528, 1.534, 1.538]}}, "biaxial_strain_on_(0 0 1)_unless_another_is_named": {"strain_%": [-2.0, -1.0, 0.0, 1.0, 2.0], "stress_GPa": [-2.67, -1.29, 0.0, 1.2, 2.32], "volume_change_per_unit_strain": 1.15, "band_gap_eV": [1.393, 1.343, 1.285, 1.115, 0.947], "charge_0": {"change_in_formation_energy_meV": [88, 46, 0, -49, -99], "mean_distance_from_H_to_its_1_nearest_Si_Å": [1.531, 1.531, 1.534, 1.538, 1.541], "mean_distance_from_Si_to_its_1_nearest_H_Å": [1.531, 1.531, 1.534, 1.538, 1.541]}}, "uniaxial_stress_along_[1 1 0]_unless_another_is_named": {"strain_%": [-1.0, 0.0, 1.0], "stress_GPa": [-1.25, 0.0, 1.19], "volume_change_per_unit_strain": 0.56, "band_gap_eV": [1.271, 1.285, 1.201], "charge_0": {"direction": ["[1 1 0]", null, "[1 -1 0]"], "change_in_formation_energy_meV": [14, 0, -35], "mean_distance_from_H_to_its_1_nearest_Si_Å": [1.534, 1.534, 1.538], "mean_distance_from_Si_to_its_1_nearest_H_Å": [1.534, 1.534, 1.538]}}}, "run_times": ["HSE06 relaxation and search for lower states of the perfect supercell, in the DFT code (256 atoms): 126 s on one H200.", "HSE06 relaxation and search for lower states, in the DFT code (257 atoms): 139 s on one H100.", "HSE06 relaxations and searches for lower states under strain of the perfect supercell, in the DFT code (256 atoms): 252 s on one H100.", "HSE06 relaxations and searches for lower states under strain of the perfect supercell, in the DFT code, 3 runs (256 atoms): 242 to 459 s each on one H200.", "HSE06 relaxations and searches for lower states under strain, in the DFT code (257 atoms): 1,131 s on one H100.", "DD-r²SCAN relaxation and search for lower states of the perfect supercell, in the DFT code (256 atoms): 180 s on one H100.", "DD-r²SCAN relaxation and search for lower states, in the DFT code (257 atoms): 213 s on one H100.", "r²SCAN relaxation and search for lower states of the perfect supercell, in the DFT code (256 atoms): 332 s on 32 vCPUs (AMD EPYC).", "r²SCAN relaxation and search for lower states, in the DFT code (257 atoms): 802 s on 32 vCPUs (AMD EPYC 9755)."]}